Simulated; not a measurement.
{"formula": "Fr2TcCl6", "space_group": "Fm-3m", "property": "Bader charges", "method": {"name": "r²SCAN+rVV10, with Bader's analysis of the density", "program": "our DFT code", "known_error": "In our tests on over 100 crystals, our DFT code's and VASP's mean charges of an element differed by 0.01 e in the median, and by about 0.3 e at most, in perchlorates, where our DFT code's match a calculation with all the electrons."}, "notes": ["A Bader charge is not an oxidation state: in a salt it's usually smaller, and in an alloy it also counts how the atoms share the space.", "Our own script averages the atoms' charges, and gives any maximum of the density on a bond between two like atoms of a non-metal or metalloid to those atoms.", "The values leave out spin–orbit coupling.", "The remaining notes are on the crystal's structure and ground state.", "Nearly all the compounds of Fr from which the hull is built are copies of like elements' compounds, so a missing competing phase is likelier than usual.", "Without a U, the gap in r²SCAN+rVV10 of a compound with moments on an open d shell can be several times too narrow.", "r²SCAN+rVV10 can choose the wrong magnetic order, or give one to a crystal that really has none."], "structure": {"cell": {"a": 10.322}, "sites": [["Fr", "8c", 0.25, 0.25, 0.25], ["Tc", "4a", 0, 0, 0], ["Cl", "24e", 0.2296, 0, 0]], "relaxed_in": "r²SCAN+rVV10", "starting_structure": "a guess, made by putting other elements into another crystal's structure, with its cell estimated from like compounds, by learned potentials and a fit to DFT's volumes"}, "values": {"mean_charges_e": {"Fr": 0.89, "Tc": 1.72, "Cl": -0.58}, "mean_basin_volumes_Å3": {"Fr": 39.2, "Tc": 12.3, "Cl": 30.3}}, "ground_state": {"method": "r²SCAN+rVV10", "program": "our DFT code", "energy_above_hull_meV_per_atom": 0, "magnetic_order": "antiferromagnetic"}, "run_times": {"this_property": ["Our DFT code, r²SCAN+rVV10 single point with Bader charges (18 atoms, 108 k-points, spin-polarised): 34 s on 16 vCPUs (AMD EPYC)."]}}